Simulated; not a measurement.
{"material": "I4/mmm Ba₄Sb₂O(001) on Pnma Sr₂Ge(001)", "family": "junctions of semiconductors and insulators", "design": {"substrate": "Sr2Ge", "film": "Ba4Sb2O", "fit": 1}, "method": "One abrupt interface between two stoichiometric slabs in vacuum, at 0 K, with the film strained to the substrate. Indices are on the axes of each space group's standard setting. Each crystal was relaxed beforehand in r²SCAN+rVV10 in VASP. The learned potential PET-MAD ranked its faces and endings, and with D3 chose the arrangement, and but for magnetic metals and some other magnets set the film's thinning and inner displacements and each slab's far face, which DFT holds as they are. r²SCAN+rVV10 in our DFT code (PAW, 480 eV, dipole correction) relaxed up to 6 Å on each side of the interface, and the same atoms of each slab alone, for up to three pairs of endings. The values are those of the pair with the highest work of separation less the cost of its two cuts, which is the potential's less what the bare slabs gain in DFT. Band edges are those of the unstrained bulk crystals in HSE06, plus any spin–orbit shift from r²SCAN in VASP, lined up by the atoms' potentials in each slab's middle, and followed to the interface along any field there.", "check_against_measurements": {"summary": "The valence offsets were compared with published measurements on 103 pairs, whatever face was measured, and the conduction offsets on 40, many of them derived from measured gaps. They were 0.91 and 0.93 eV off (root mean square). Half of the valence offsets were within 0.38 eV, but 19 missed by over 1 eV, and the worst by 3.9 eV. Sorted afterwards, those with a face that is said to be made neutral by a partly filled plane, or with a warning of a field, did no better than predicting no change, and those with a gap of over 6 eV were about 1.2 eV off. The work and the dipole are unchecked. About a fifth of the library was added after this comparison: most of its magnets, ordered alloys and semimetals, every crystal of over 24 atoms, and those with Pr, Nd or a noble gas.", "properties": {"valence offset": {"bar": "missed, with a mean error in a change of 0.92 eV, against a bar of 0.35 and 1.76 for predicting no change", "least_change_taken_as_resolved": "0.95 eV"}, "conduction offset": {"bar": "missed, with a mean error in a change of 0.70 eV, against a bar of 0.35 and 1.42 for predicting no change", "least_change_taken_as_resolved": "0.95 eV"}}}, "known_limit": "Our DFT code often warns that a k-mesh, which is shifted off Γ, lacks the crystal's symmetry. For 107 bulk crystals with that warning, the HSE06 gaps were within 0.1 eV of VASP's. Its effect on the slabs is untested.", "warnings": ["Nothing tests how far the two crystals would react in time, or whether this interface could be grown. Other faces, endings or oxygen contents can give very different values."], "substrate": {"formula": "Sr2Ge", "space_group": "Pnma", "lattice_lengths_A": [8.11, 5.14, 9.569], "face": "(001)", "cells_in_the_ending": 1, "outer_planes_before_relaxing": "Sr, SrGe at 0.8 Å, SrGe at 2.5 Å", "on_the_relaxed_bare_face": "each element's outermost atom lies at a depth of 0.0 Å for Sr and 0.8 Å for Ge", "hse06_gap_eV": 0.78, "r2scan_rvv10_gap_without_spin_orbit_coupling_eV": 0.64, "spin_orbit_coupling_included": true, "bare_ionisation_energy_eV": 2.68, "bare_electron_affinity_eV": 1.89}, "film": {"formula": "Ba4Sb2O", "space_group": "I4/mmm", "lattice_lengths_A": [5.251, 5.251, 18.231], "face": "(001)", "cells_in_the_ending": 1, "outer_planes_before_relaxing": "Ba, Sb at 0.6 Å", "on_the_relaxed_bare_face": "each element's outermost atom lies at a depth of 0.0 Å for Ba, 0.5 Å for Sb and 2.6 Å for O", "note": "The lattice lengths are the unstrained crystal's, and the bare levels the strained film's.", "hse06_gap_eV": 0.96, "r2scan_rvv10_gap_without_spin_orbit_coupling_eV": 0.91, "spin_orbit_coupling_included": true, "bare_ionisation_energy_eV": 3.49, "bare_electron_affinity_eV": 2.54}, "fit": "3 cells of Ba₄Sb₂O(001) on 2 of Sr₂Ge(001), with [010] along [010], in 83.4 Å² and 123 atoms; the film is strained by +3.0% and −2.1% in the plane and −0.1% along its normal", "values": {"valence_offset_eV": -0.61, "conduction_offset_eV": -0.44, "work_of_separation_J_per_m2": 0.66, "shortest_distance_across_A": 3.22, "interface_dipole_eV": 0.21, "alignment": "staggered (type II), with the lower conduction edge in Ba₄Sb₂O and the higher valence edge in Sr₂Ge"}, "standard_errors": {}, "definitions": {"valence_offset_eV": "The film's valence edge less the substrate's.", "conduction_offset_eV": "The film's conduction edge less the substrate's.", "work_of_separation_J_per_m2": "The energy to part the interface into two relaxed slabs, with the film still strained.", "shortest_distance_across_A": "The shortest distance between an atom of the substrate and one of the film.", "interface_dipole_eV": "How far joining raises the film's levels against the substrate's, from where a common vacuum level puts them."}, "search": ["the learned potential PET-MAD, with D3's dispersion, relaxed 32 placings, and has a work of separation of 0.73 J/m² for this one", "Sr₂Ge ends, before relaxing and in one cell of its face, in Sr, SrGe at 0.8 Å, SrGe at 2.5 Å", "Ba₄Sb₂O ends, before relaxing and in one cell of its face, in Ba, Sb at 0.6 Å"], "other_endings": [], "bonding": "shortest distance across 3.22 Å (Ba–Ge, the film's atom first); contacts within 1.17 times their covalent radii and 0.7 Å of both atoms' shortest: Ba–Ge 2.4 per nm² at 3.22–3.29 Å, Sb–Sr 2.4 per nm² at 3.38 Å, Ba–Sr 2.4 per nm² at 3.75–4.03 Å", "structure": {"cell_A": [[5.14, 0.0, 0.0], [0.0, 16.221, 0.0], [0.0, 0.0, 64.0]], "symbols": "Sr Ge Sr Sr Ge Sr Sr Ge Sr Sr Ge Sr Sr Ge Sr Sr Ge Sr Sr Ge Sr Sr Ge Sr Sr Ge Sr Sr Ge Sr Sr Ge Sr Sr Ge Sr Sr Ge Sr Sr Ge Sr Sr Ge Sr Sr Ge Sr Sr Ge Sr Sr Ge Sr Sr Ge Sr Sr Ge Sr Ba Sb Ba Ba O Sb Ba Ba Sb Ba Ba O Sb Ba Ba Sb Ba Ba O Sb Ba Ba Sb Ba Ba O Sb Ba Ba Sb Ba Ba O Sb Ba Ba Sb Ba Ba O Sb Ba Ba Sb Ba Ba O Sb Ba Ba Sb Ba Ba O Sb Ba Ba Sb Ba Ba O Sb Ba", "substrate_atoms": 60, "positions_from_the_learned_potential_A": [[3.86, 3.68, 7.36], [1.28, 2.04, 8.16], [1.28, 7.03, 8.0], [3.85, 1.11, 9.76], [3.85, 6.03, 9.8], [1.28, 3.96, 10.61], [1.29, 7.96, 12.05], [3.86, 2.06, 12.75], [3.86, 5.29, 12.97], [1.29, 2.82, 14.48], [1.29, 6.05, 14.7], [3.86, 0.15, 15.4], [3.86, 4.21, 16.83], [1.29, 2.0, 17.54], [1.29, 6.88, 17.76], [3.86, 1.23, 19.26], [3.86, 6.11, 19.48], [1.29, 3.9, 20.19], [1.29, 7.96, 21.62], [3.86, 2.06, 22.32], [3.86, 5.29, 22.54], [1.29, 2.82, 24.05], [1.29, 6.05, 24.27], [3.87, 0.1, 25.07], [3.84, 3.95, 26.67], [1.27, 1.92, 27.32], [1.27, 6.97, 27.3], [3.87, 0.68, 29.36], [3.84, 6.2, 28.94], [1.27, 4.42, 29.77], [3.86, 11.79, 7.36], [1.28, 10.15, 8.16], [1.28, 15.14, 8.0], [3.85, 9.22, 9.76], [3.85, 14.14, 9.8], [1.28, 12.07, 10.61], [1.29, 16.07, 12.05], [3.86, 10.17, 12.75], [3.86, 13.4, 12.97], [1.29, 10.93, 14.48], [1.29, 14.16, 14.7], [3.86, 8.26, 15.4], [3.86, 12.32, 16.83], [1.29, 10.11, 17.54], [1.29, 14.99, 17.76], [3.86, 9.34, 19.26], [3.86, 14.22, 19.48], [1.29, 12.01, 20.19], [1.29, 16.07, 21.62], [3.86, 10.17, 22.32], [3.86, 13.4, 22.54], [1.29, 10.93, 24.05], [1.29, 14.16, 24.27], [3.85, 8.19, 24.98], [3.85, 12.22, 26.25], [1.27, 10.1, 27.02], [1.29, 14.93, 27.37], [3.84, 9.44, 28.8], [3.85, 13.83, 28.86], [1.27, 12.11, 29.55], [3.81, 8.04, 56.64], [1.24, 10.75, 56.08], [1.24, 13.45, 53.63], [3.82, 10.75, 53.69], [3.82, 13.45, 54.02], [1.25, 10.74, 51.02], [3.82, 13.45, 50.42], [1.25, 10.74, 47.53], [3.82, 8.04, 46.93], [3.82, 10.74, 44.42], [1.25, 13.45, 44.42], [1.25, 10.74, 44.42], [3.82, 13.45, 41.92], [1.25, 10.74, 41.32], [3.82, 8.04, 38.42], [1.25, 10.74, 37.82], [1.25, 13.36, 35.28], [3.82, 10.67, 35.12], [3.82, 13.48, 34.97], [1.25, 10.59, 32.53], [3.82, 13.69, 32.2], [3.81, 2.64, 56.64], [1.24, 5.34, 56.08], [1.24, 8.04, 53.63], [3.82, 5.34, 53.69], [3.82, 8.04, 54.02], [1.25, 5.34, 51.02], [3.82, 8.04, 50.42], [1.25, 5.34, 47.53], [3.82, 2.63, 46.93], [3.82, 5.34, 44.42], [1.25, 8.04, 44.42], [1.25, 5.34, 44.42], [3.82, 8.04, 41.92], [1.25, 5.34, 41.32], [3.82, 2.63, 38.42], [1.25, 5.34, 37.82], [1.25, 8.08, 35.28], [3.82, 5.42, 35.5], [3.82, 8.04, 35.58], [1.25, 5.26, 33.01], [3.82, 7.5, 32.0], [3.81, 13.45, 56.64], [1.24, 16.15, 56.08], [1.24, 2.63, 53.63], [3.82, 16.15, 53.69], [3.82, 2.64, 54.02], [1.25, 16.15, 51.02], [3.82, 2.63, 50.42], [1.25, 16.15, 47.53], [3.82, 13.45, 46.93], [3.82, 16.15, 44.42], [1.25, 2.63, 44.42], [1.25, 16.15, 44.42], [3.82, 2.63, 41.92], [1.25, 16.15, 41.32], [3.82, 13.45, 38.42], [1.25, 16.15, 37.82], [1.25, 2.62, 35.48], [3.82, 16.12, 35.23], [3.82, 2.63, 35.19], [1.24, 0.16, 32.6], [3.81, 2.77, 32.65]], "relaxed_positions_A": [[3.86, 3.68, 7.36], [1.28, 2.04, 8.16], [1.28, 7.03, 8.0], [3.85, 1.11, 9.76], [3.85, 6.03, 9.8], [1.28, 3.96, 10.61], [1.29, 7.96, 12.05], [3.86, 2.06, 12.75], [3.86, 5.29, 12.97], [1.29, 2.82, 14.48], [1.29, 6.05, 14.7], [3.86, 0.15, 15.4], [3.86, 4.21, 16.83], [1.29, 2.0, 17.54], [1.29, 6.88, 17.76], [3.86, 1.23, 19.26], [3.86, 6.11, 19.48], [1.29, 3.9, 20.19], [1.29, 7.96, 21.62], [3.86, 2.06, 22.32], [3.86, 5.29, 22.54], [1.29, 2.82, 24.05], [1.29, 6.05, 24.27], [3.86, 0.12, 25.0], [3.85, 4.05, 26.59], [1.28, 1.95, 27.32], [1.28, 7.03, 27.27], [3.86, 0.76, 29.19], [3.85, 6.23, 28.93], [1.27, 4.46, 29.74], [3.86, 11.79, 7.36], [1.28, 10.15, 8.16], [1.28, 15.14, 8.0], [3.85, 9.22, 9.76], [3.85, 14.14, 9.8], [1.28, 12.07, 10.61], [1.29, 16.07, 12.05], [3.86, 10.17, 12.75], [3.86, 13.4, 12.97], [1.29, 10.93, 14.48], [1.29, 14.16, 14.7], [3.86, 8.26, 15.4], [3.86, 12.32, 16.83], [1.29, 10.11, 17.54], [1.29, 14.99, 17.76], [3.86, 9.34, 19.26], [3.86, 14.22, 19.48], [1.29, 12.01, 20.19], [1.29, 16.07, 21.62], [3.86, 10.17, 22.32], [3.86, 13.4, 22.54], [1.29, 10.93, 24.05], [1.29, 14.16, 24.27], [3.85, 8.21, 24.93], [3.85, 12.25, 26.23], [1.28, 10.16, 27.03], [1.28, 14.92, 27.33], [3.85, 9.46, 28.77], [3.85, 13.85, 28.89], [1.28, 12.11, 29.59], [3.82, 8.03, 56.69], [1.25, 10.73, 56.13], [1.25, 13.44, 53.68], [3.82, 10.73, 53.74], [3.82, 13.44, 54.07], [1.25, 10.73, 51.08], [3.82, 13.44, 50.48], [1.25, 10.73, 47.58], [3.82, 8.03, 46.98], [3.82, 10.73, 44.47], [1.25, 13.44, 44.47], [1.25, 10.73, 44.47], [3.82, 13.44, 41.97], [1.25, 10.73, 41.37], [3.82, 8.03, 38.47], [1.25, 10.73, 37.87], [1.25, 13.35, 35.28], [3.82, 10.7, 35.26], [3.82, 13.45, 35.51], [1.25, 10.65, 32.63], [3.83, 13.77, 32.11], [3.82, 2.62, 56.69], [1.25, 5.33, 56.13], [1.25, 8.03, 53.68], [3.82, 5.33, 53.74], [3.82, 8.03, 54.07], [1.25, 5.32, 51.08], [3.82, 8.03, 50.48], [1.25, 5.32, 47.58], [3.82, 2.62, 46.98], [3.82, 5.32, 44.47], [1.25, 8.03, 44.47], [1.25, 5.32, 44.47], [3.82, 8.03, 41.97], [1.25, 5.32, 41.37], [3.82, 2.62, 38.47], [1.25, 5.32, 37.87], [1.25, 8.09, 35.31], [3.82, 5.41, 35.53], [3.82, 8.03, 35.71], [1.25, 5.23, 33.03], [3.82, 7.5, 31.97], [3.82, 13.44, 56.69], [1.25, 16.14, 56.13], [1.25, 2.62, 53.68], [3.82, 16.14, 53.74], [3.82, 2.62, 54.07], [1.25, 16.14, 51.08], [3.82, 2.62, 50.48], [1.25, 16.14, 47.58], [3.82, 13.44, 46.98], [3.82, 16.14, 44.47], [1.25, 2.62, 44.47], [1.25, 16.14, 44.47], [3.82, 2.62, 41.97], [1.25, 16.14, 41.37], [3.82, 13.44, 38.47], [1.25, 16.14, 37.87], [1.25, 2.6, 35.55], [3.82, 16.06, 35.39], [3.82, 2.63, 35.26], [1.25, 0.07, 32.78], [3.82, 2.71, 32.72]], "largest_force_eV_per_A": 0.065}, "run_times": ["structure search with the learned potential PET-MAD and D3 (123 atoms): 111 s on 16 vCPUs (AMD EPYC).", "r²SCAN+rVV10 potentials and edges of a bulk crystal in our DFT code, 2 runs (7 to 12 atoms): 7 s each on 16 vCPUs (AMD EPYC).", "HSE06 band edges of a bulk crystal in our DFT code, 2 runs (7 to 12 atoms): 7 to 15 s each on 16 vCPUs (AMD EPYC, Intel Xeon).", "r²SCAN+rVV10 relaxation of a slab in our DFT code, 3 runs (60 to 123 atoms): 82 to 821 s each on 16 vCPUs (AMD EPYC, Intel Xeon).", "r²SCAN+rVV10 single point of a slab in our DFT code, 3 runs (60 to 123 atoms): 55 to 189 s each on 16 vCPUs (AMD EPYC, Intel Xeon)."]}